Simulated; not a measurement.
{"material": "Fm-3m NaCl(100) on Fm-3m MgSe(100)", "family": "junctions of semiconductors and insulators", "design": {"substrate": "MgSe", "film": "NaCl", "fit": 1}, "method": "One abrupt interface between two stoichiometric slabs in vacuum, at 0 K, with the film strained to the substrate. Indices are on the axes of each space group's standard setting. Each crystal was relaxed beforehand in r²SCAN+rVV10 in VASP. The learned potential PET-MAD ranked its faces and endings, and with D3 chose the arrangement, and but for magnetic metals and some other magnets set the film's thinning and inner displacements and each slab's far face, which DFT holds as they are. r²SCAN+rVV10 in our DFT code (PAW, 480 eV, dipole correction) relaxed up to 6 Å on each side of the interface, and the same atoms of each slab alone, for up to three pairs of endings. The values are those of the pair with the highest work of separation less the cost of its two cuts, which is the potential's less what the bare slabs gain in DFT. Band edges are those of the unstrained bulk crystals in HSE06, plus any spin–orbit shift from r²SCAN in VASP, lined up by the atoms' potentials in each slab's middle, and followed to the interface along any field there.", "check_against_measurements": {"summary": "The valence offsets were compared with published measurements on 103 pairs, whatever face was measured, and the conduction offsets on 40, many of them derived from measured gaps. They were 0.91 and 0.93 eV off (root mean square). Half of the valence offsets were within 0.38 eV, but 19 missed by over 1 eV, and the worst by 3.9 eV. Sorted afterwards, those with a face that is said to be made neutral by a partly filled plane, or with a warning of a field, did no better than predicting no change, and those with a gap of over 6 eV were about 1.2 eV off. The work and the dipole are unchecked. About a fifth of the library was added after this comparison: most of its magnets, ordered alloys and semimetals, every crystal of over 24 atoms, and those with Pr, Nd or a noble gas.", "properties": {"valence offset": {"bar": "missed, with a mean error in a change of 0.92 eV, against a bar of 0.35 and 1.76 for predicting no change", "least_change_taken_as_resolved": "0.95 eV"}, "conduction offset": {"bar": "missed, with a mean error in a change of 0.70 eV, against a bar of 0.35 and 1.42 for predicting no change", "least_change_taken_as_resolved": "0.95 eV"}}}, "known_limit": "Our DFT code often warns that a k-mesh, which is shifted off Γ, lacks the crystal's symmetry. For 107 bulk crystals with that warning, the HSE06 gaps were within 0.1 eV of VASP's. Its effect on the slabs is untested.", "warnings": ["Nothing tests how far the two crystals would react in time, or whether this interface could be grown. Other faces, endings or oxygen contents can give very different values."], "substrate": {"formula": "MgSe", "space_group": "Fm-3m", "lattice_lengths_A": [5.451, 5.451, 5.451], "face": "(100)", "cells_in_the_ending": 1, "outer_planes_before_relaxing": "MgSe, MgSe at 2.7 Å", "on_the_relaxed_bare_face": "each element's outermost atom lies at a depth of 0.0 Å for Se and 0.2 Å for Mg", "hse06_gap_eV": 2.54, "r2scan_rvv10_gap_without_spin_orbit_coupling_eV": 2.47, "spin_orbit_coupling_included": true, "bare_ionisation_energy_eV": 5.51, "bare_electron_affinity_eV": 2.98}, "film": {"formula": "NaCl", "space_group": "Fm-3m", "lattice_lengths_A": [5.551, 5.551, 5.551], "face": "(100)", "cells_in_the_ending": 1, "outer_planes_before_relaxing": "NaCl, NaCl at 2.8 Å", "on_the_relaxed_bare_face": "each element's outermost atom lies at a depth of 0.0 Å for Cl and 0.1 Å for Na", "note": "The lattice lengths are the unstrained crystal's, and the bare levels the strained film's.", "hse06_gap_eV": 6.69, "r2scan_rvv10_gap_without_spin_orbit_coupling_eV": 6.02, "spin_orbit_coupling_included": false, "bare_ionisation_energy_eV": 7.57, "bare_electron_affinity_eV": 0.88}, "fit": "1 cell of NaCl(100) on 1 of MgSe(100), with [01-1] along [011], in 14.9 Å² and 28 atoms; the film is strained by −1.8% and −1.8% in the plane and +0.9% along its normal", "values": {"valence_offset_eV": -3.59, "conduction_offset_eV": 0.56, "work_of_separation_J_per_m2": 0.65, "shortest_distance_across_A": 2.79, "interface_dipole_eV": -1.53, "alignment": "straddling (type I), with the lower conduction edge in MgSe and the higher valence edge in MgSe"}, "standard_errors": {}, "definitions": {"valence_offset_eV": "The film's valence edge less the substrate's.", "conduction_offset_eV": "The film's conduction edge less the substrate's.", "work_of_separation_J_per_m2": "The energy to part the interface into two relaxed slabs, with the film still strained.", "shortest_distance_across_A": "The shortest distance between an atom of the substrate and one of the film.", "interface_dipole_eV": "How far joining raises the film's levels against the substrate's, from where a common vacuum level puts them."}, "search": ["the learned potential PET-MAD, with D3's dispersion, relaxed 32 placings, and has a work of separation of 0.78 J/m² for this one", "MgSe ends, before relaxing and in one cell of its face, in MgSe, MgSe at 2.7 Å", "NaCl ends, before relaxing and in one cell of its face, in NaCl, NaCl at 2.8 Å"], "other_endings": [], "bonding": "shortest distance across 2.79 Å (Cl–Mg, the film's atom first); contacts within 1.17 times their covalent radii and 0.7 Å of both atoms' shortest: Cl–Mg 6.7 per nm² at 2.79 Å, Na–Se 6.7 per nm² at 2.84 Å", "structure": {"cell_A": [[3.854, 0.0, 0.0], [0.0, 3.854, 0.0], [0.0, 0.0, 50.4]], "symbols": "Mg Se Mg Se Mg Se Mg Se Mg Se Mg Se Mg Se Na Cl Na Cl Na Cl Na Cl Na Cl Na Cl Na Cl", "substrate_atoms": 14, "positions_from_the_learned_potential_A": [[0.01, 3.85, 7.39], [1.93, 1.92, 7.17], [1.93, 1.93, 9.91], [3.85, 3.85, 10.02], [0.0, 3.85, 12.7], [1.93, 1.93, 12.7], [1.93, 1.93, 15.43], [0.0, 3.85, 15.43], [0.0, 3.85, 18.16], [1.93, 1.93, 18.16], [1.93, 1.93, 20.9], [0.0, 0.0, 20.86], [0.0, 0.01, 23.59], [1.93, 1.93, 23.58], [1.94, 1.95, 43.11], [0.01, 0.02, 43.23], [0.02, 0.03, 40.39], [1.94, 1.95, 40.36], [1.94, 1.95, 37.57], [0.01, 0.02, 37.57], [0.01, 0.02, 34.77], [1.94, 1.95, 34.77], [1.94, 1.95, 31.97], [0.01, 0.02, 31.97], [0.01, 0.01, 29.21], [1.94, 1.94, 29.15], [1.93, 1.94, 26.41], [0.01, 0.01, 26.31]], "relaxed_positions_A": [[0.01, 3.85, 7.39], [1.93, 1.92, 7.17], [1.93, 1.93, 9.91], [3.85, 3.85, 10.02], [0.0, 3.85, 12.7], [1.93, 1.93, 12.7], [1.93, 1.93, 15.43], [0.0, 3.85, 15.43], [0.0, 3.85, 18.16], [1.93, 1.93, 18.16], [1.92, 1.93, 20.9], [-0.0, 0.01, 20.87], [-0.0, 0.0, 23.58], [1.92, 1.93, 23.61], [1.94, 1.94, 43.16], [0.01, 0.01, 43.27], [0.02, 0.02, 40.44], [1.94, 1.94, 40.4], [1.93, 1.94, 37.62], [0.01, 0.01, 37.62], [0.01, 0.01, 34.82], [1.93, 1.94, 34.82], [1.93, 1.94, 32.01], [0.01, 0.01, 32.01], [0.0, 0.01, 29.21], [1.93, 1.94, 29.21], [1.93, 1.93, 26.45], [-0.0, 0.01, 26.37]], "largest_force_eV_per_A": 0.053}, "run_times": ["structure search with the learned potential PET-MAD and D3 (28 atoms): 47 s on 16 vCPUs (Intel Xeon).", "r²SCAN+rVV10 potentials and edges of a bulk crystal in our DFT code, 2 runs (2 atoms): 4 to 5 s each on 16 vCPUs (AMD EPYC).", "HSE06 band edges of a bulk crystal in our DFT code, 2 runs (2 atoms): 5 to 6 s each on 16 vCPUs (AMD EPYC, Intel Xeon).", "r²SCAN+rVV10 relaxation of a slab in our DFT code, 3 runs (14 to 28 atoms): 17 to 57 s each on 16 vCPUs (AMD EPYC, Intel Xeon).", "r²SCAN+rVV10 single point of a slab in our DFT code, 3 runs (14 to 28 atoms): 5 to 22 s each on 16 vCPUs (AMD EPYC)."]}